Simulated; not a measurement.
{"property": "binding of a point defect to a dislocation", "host": "W", "host_structure": "bcc", "dislocation": "1/2⟨111⟩ 71° mixed dislocation", "burgers_vector": "1/2⟨111⟩, 2.73 Å long", "line": "⟨111⟩", "glide_plane": "{110}", "defect": "interstitial B", "series": ["Interstitials at the 1/2⟨111⟩ 71° mixed dislocation in W, by defect", "Interstitial B at the dislocations of W, by dislocation", "Interstitial B at the 1/2⟨111⟩ 71° mixed dislocation in bcc elements, by host"], "definition": "The defect's energy in the perfect crystal less that at its best place found at the core, each over the same cell without it, so that a positive value means attraction. The defect is defined by the atoms added and removed, and may take any shape.", "cell": "A periodic cell of 609 atoms, 8.2 Å long along the line, has two straight dislocations of opposite sign. Each lies 22 Å from the nearest other, and the cell was strained to cancel its mean normal stresses across the line, which leaves shear stresses of up to 0.9 GPa. One dislocation takes the defect.", "method": "Plane-wave PAW DFT in our DFT code, at 0 K, with no vibrations or spin–orbit coupling. Every run has a cutoff of 330 eV (the middle of its fade, and below the program's default for many elements), with our DFT code's larger frozen core for W, and Gaussian smearing of 0.25 eV. PBEsol relaxed the structures, at its own lattice. The values in r²SCAN and RPBE are single points on those, scaled to each one's own volume. Each supercell's energy follows our DFT code's search for lower electronic states, magnetic ones included. The reference is a perfect supercell of 216 atoms with the same length along the line. Forces are under 0.02 eV/Å, with the atoms over 11 Å across the line from the defect held, on a 1×1×2 k-mesh that is shifted by a quarter step. Half-shifted meshes of 2×2×8 and 3×3×8 in the two cells, run from the same moments with no new search, change PBEsol's binding by -0.02 eV, which is added to each method's value. They also decide between places within 0.08 eV.", "search": "At the core the learned potential PET-MAD made 88 relaxations, from unlike hollows and other places and from random leaps. DFT relaxed 2 structures: the lowest of those. The perfect crystal was searched likewise, with 1 in DFT.", "known_errors": "This kind of calculation narrowly missed its check against measurements. r²SCAN gave 9 of 13 bindings within a factor of 1.5 (median error 18%), while H in Al, N in Fe, O in Ta and Ag in Al were 36 to 70% too weak. Differences between like cases had 13 of 16 signs right, but a median error of 53%, where 50% was allowed. That covers only the hosts Al, Fe, Ni, Cu, Ag, Ta and W. In a test with embedded-atom potentials, this cell bound a vacancy 9% more strongly in W and 9% more strongly in Fe than a cell over twice as wide. In 5 DFT repeats, a line at least half as long again changed the binding by 0.015 eV (3%) on average. In 11 random cases, a search twice as wide and from another seed changed none by over 0.03 eV (3%). On nine bindings in Al, Cu, Mo and W, eight of them in smaller cells, r²SCAN in VASP differed by 0.012 eV (2%) on average, and by at most 0.035 eV (9%). On 27 in Al, Nb and Ta it differed by 0.029 eV (4%) on average, and most for Fe, whose moments differed too: by 0.12 eV (14%) in Ta, and by 0.23 eV in Nb, where our DFT code found no binding. In 58 tests of r²SCAN, PBEsol and RPBE on small cells, these settings gave forces within 0.5% of those at 600 eV with the default cores.", "binding_energy_eV": {"PBEsol": 2.9, "r²SCAN": 2.89, "RPBE": 2.67}, "agreement": "All find attraction. They span 0.23 eV, or 8% of their mean size.", "structures_in_PBEsol": {"about": "Of the main states. Atoms are given in Å from the guest, with z along the line, and at the core y normal to {110}. The crystal's nearest neighbours are 2.73 Å apart. An interstitial's clean site is the six nearest atoms of the clean cell. A Löwdin charge depends on its basis, and suits only a comparison of the two places.", "clean_core": {"atoms_unlike_the_crystal's_by_common_neighbour_analysis_in_2.73_ang_of_line": {"other": 4}}, "at_the_core": {"ang_from_the_core's_middle": 1.5, "side": "away from the extra half-plane (stretched)", "clean_site's_Voronoi_volume_percent_over_the_crystal's": 7.0, "nearest_atoms": "7 W at 2.16–2.57 Å", "host_atoms_that_moved_over_0.3_bonds": 0, "Lowdin_charge_e": -0.86, "moment_added_to_the_cell_muB": 0.0, "atoms": ["B 0.00 0.00 0.00", "W 1.96 0.37 -0.83", "W -1.95 0.37 0.85", "W 0.00 2.34 0.01", "W 1.18 -1.99 0.42", "W -1.18 -1.99 -0.41", "W -1.62 0.39 -1.93", "W 1.63 0.40 1.95", "W 1.17 -1.98 -2.30", "W -1.17 -1.99 2.32", "W 0.03 2.46 -2.73", "W -0.02 2.46 2.74", "W -1.17 -2.00 -3.15", "W 1.17 -1.99 3.17", "W 1.68 0.40 -3.52", "W -1.67 0.40 3.54", "W -2.83 2.60 -1.00", "W 2.84 2.60 1.01"]}, "in_the_perfect_crystal": {"nearest_atoms": "6 W at 1.97–2.20 Å", "host_atoms_that_moved_over_0.3_bonds": 0, "Lowdin_charge_e": -0.84, "moment_added_to_the_cell_muB": 0.0, "atoms": ["B 0.00 0.00 0.00", "W -1.61 0.00 1.14", "W 1.61 0.00 -1.14", "W 1.28 0.00 1.77", "W -1.28 0.00 -1.77", "W 0.00 -2.20 0.00", "W 0.00 2.20 0.00", "W -0.02 2.23 2.74", "W 0.02 -2.23 -2.74", "W -0.02 -2.23 2.74", "W 0.02 2.23 -2.74", "W -2.60 -2.23 -0.88", "W 2.60 2.23 0.88", "W 2.60 -2.23 0.88", "W -2.60 2.23 -0.88", "W -1.31 0.00 3.72", "W 1.30 0.00 -3.72", "W 3.95 0.00 -0.01", "W 2.63 -2.28 -1.87", "W -3.95 0.00 0.01", "W -2.63 2.28 1.87", "W -2.63 -2.28 1.87", "W 2.63 2.28 -1.87"]}}, "run_times": ["PBEsol relaxation of the host alone in the dipole's cell, with a search for lower electronic states, in our DFT code (609 atoms): 134 s on one H200.", "a search of a defect's sites and shapes, with the learned potential PET-MAD, 2 runs (216 to 609 atoms): 224 to 321 s each on 16 vCPUs (AMD EPYC).", "PBEsol relaxation of the defect in the dipole's cell, with a search for lower electronic states, in our DFT code, 2 runs (610 atoms): 123 to 131 s each on one H100.", "PBEsol single point of the host alone in the dipole's cell, on a finer mesh, in our DFT code (609 atoms): 82 s on one H100.", "PBEsol single point of the defect in the dipole's cell, on a finer mesh, in our DFT code (610 atoms): 82 s on one H100.", "r²SCAN single point of the defect in the dipole's cell, with a search for lower electronic states, in our DFT code (610 atoms): 188 s on one H100.", "r²SCAN single point of the host alone in the dipole's cell, with a search for lower electronic states, in our DFT code (609 atoms): 190 s on one H200.", "RPBE single point of the defect in the dipole's cell, with a search for lower electronic states, in our DFT code (610 atoms): 102 s on one H100.", "RPBE single point of the host alone in the dipole's cell, with a search for lower electronic states, in our DFT code (609 atoms): 99 s on one H100.", "PBEsol relaxation of the host alone in the perfect supercell, with a search for lower electronic states, in our DFT code (216 atoms): 1,036 s on 8 vCPUs (AMD EPYC).", "PBEsol relaxation of the defect in the perfect supercell, with a search for lower electronic states, in our DFT code (217 atoms): 1,732 s on 8 vCPUs (AMD EPYC).", "PBEsol single point of the host alone in the perfect supercell, on a finer mesh, in our DFT code (216 atoms): 25 s on one H200.", "PBEsol single point of the defect in the perfect supercell, on a finer mesh, in our DFT code (217 atoms): 25 s on one H100.", "r²SCAN single point of the defect in the perfect supercell, with a search for lower electronic states, in our DFT code (217 atoms): 2,309 s on 8 vCPUs (AMD EPYC).", "r²SCAN single point of the host alone in the perfect supercell, with a search for lower electronic states, in our DFT code (216 atoms): 1,299 s on 8 vCPUs (AMD EPYC).", "RPBE single point of the defect in the perfect supercell, with a search for lower electronic states, in our DFT code (217 atoms): 1,428 s on 8 vCPUs (AMD EPYC).", "RPBE single point of the host alone in the perfect supercell, with a search for lower electronic states, in our DFT code (216 atoms): 767 s on 8 vCPUs (AMD EPYC)."]}